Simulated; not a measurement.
{"property": "local vibrational modes of a defect", "host": "α-Al₂O₃", "formula": "Al2O3", "defect": "Zr on a site of Al paired with an interstitial H", "symbol": "Zr_Al–H_i", "charge": "-1", "space_group_of_the_host": "R-3c", "series": ["Local modes of an interstitial H paired with another defect, in α-Al₂O₃", "Local modes of Zr_Al–H_i in α-Al₂O₃, by charge", "Local modes of Zr_Al–H_i(-1) across hosts"], "method": "Every value is calculated by DFT, and not measured, in the plane-wave PAW program VASP 6.6.1, and is in the meta-GGA r²SCAN unless it's under another method's name. The cell has 80 sites, on the lattice of r²SCAN in our DFT code, with one mean-value k-point, a cutoff of 500 eV and the PAW files Al, H_GW, O_GW_new and Zr_sv_GW. Its charge has a uniform background, and its forces no correction for that. Each run began with a rough one in PBEsol, from neutral atoms, whose mismatch in charge can set off a BRMIX warning there. The form and spin that it starts from were the lowest at this charge in HSE06, in a search of many sites, shapes and spins in our DFT code, on an earlier build, in which this charge is stable for some Fermi levels. That leaves out states whose carrier spreads into the host's bands. Such a search misses a lower form in about 4% of cases. r²SCAN relaxed that start, and moved the light atom (H#1) by ±0.02 Å along three axes. The other force constants began as the perfect supercell's in r²SCAN, with guessed springs for new bonds. Those that a local mode needs were then calculated, by further moves along it, until at least 95% of it lay along calculated moves. That analysis is by our own code. To compare methods, the screened hybrid HSE06 and the GGAs PBEsol and RPBE were each set to relax the defect in that cell, and to move it there along the highest of those modes, up to three (only the highest of a degenerate set), allowing for a small change in their shape. All keep that one lattice. Each method's own would change its values. There is no dispersion term, spin–orbit coupling, temperature or zero-point expansion of the lattice.", "lab_check": "For modes of H, r²SCAN passed a check against 43 measured lines, mostly stretches, in Si, Ge, III–V and II–VI compounds and oxides. Taking the anharmonic fundamental where one is given, it was 3.3% off on average and 12% at worst, and its changes between defects in one host were 15% off, with the right sign in all 61 that were over 3%. Ten of those stretches have only a harmonic value, which was 5% too high on average. With the same anharmonic shifts, HSE06 was about 4% off (mostly too high), PBEsol 6% (mostly too low) and RPBE 3%. Over both H and heavier atoms, 45 isotope shifts were 4.6% off. Most of the measured lines were read in abstracts, reviews and tables, and no mode in a gap of the host's bands was among them.", "known_error": "In 95 defects in oxides, nitrides and other crystals with wide gaps, a cell of about twice this size changed local modes by 0.5% on average and 2.6% at most, but for one that relaxed otherwise. A 2×2×2 k-mesh changed those of about 120 defects by 0.2% on average and 3% at most. Harder PAW files at 950 eV changed 115 defects' modes by 0.5% on average and 7% at most. Moving every atom changed three defects' by at most 0.2%. A mode near a band's edge can count as local in one cell and not in another, and one can be missed if it's weakly localised, above all in a gap, or if it lies mostly on a displaced neighbour. Under 1,000 cm⁻¹ HSE06's values, which come from its forces, are now and then rough. ", "definitions": "A local mode here lies outside the perfect crystal's phonon bands (over 1% above their top, or in a gap and 2.5% clear of them), and has at least 30% of its kinetic energy on the light atoms and their neighbours. The defect's other atoms may have modes of their own, which are given apart, and only where they were calculated and lie over 2% above the bands. The point group is that of the atoms within about 3 Å of the defect, to 0.05 Å. Modes that it makes degenerate are given as one, at their mean, since the cell's shape and its k-points can split them, and can lower the point group too. Wavenumbers are harmonic unless they're called anharmonic, and are for each element's commonest isotope. Whether a mode shows in infrared absorption or Raman scattering isn't calculated. A light atom's force constants and own wavenumbers are with every other atom held, along its three principal axes, and aren't lines of a spectrum. Its quartiles are those of the wavenumbers among which its kinetic energy along that axis is shared once all atoms move. Inside the host's bands these are rough, since they rest mostly on the perfect crystal's force constants, and are no sharp lines. A small v is a vacancy.", "structure_in_r²SCAN": {"shape": "One H lies between the sites, with 1 Al at 1.69 Å and 1 Zr at 1.76 Å. One Zr lies on a 6-fold site of Al, with 1 H at 1.76 Å and 6 O at 2.07 to 2.22 Å. Those two atoms are 1.76 Å apart.", "point_group": "C3", "atoms_Å": {"H#1": "0.000 0.000 0.000", "Al#2": "0.017 -0.018 -1.688", "Zr#3": "0.042 -0.008 1.760", "O#4": "-0.787 1.578 -1.111", "O#5": "-0.961 -1.508 -1.105"}, "largest_force_left_eV/Å": 0.007}, "electrons_in_r²SCAN": {"net_spin_μB": 1, "moments_in_the_atoms'_spheres_μB": {"Zr#3": 0.56}, "least_gap_within_one_spin_at_the_k_point_eV": 0.71, "energies_of_other_net_spins_above_it_unrelaxed_eV": {"3 μB": 4.5}}, "top_of_the_host's_phonon_bands_in_r²SCAN": "877 cm⁻¹, from the force constants of a perfect cell of 190 sites. Those lack the long-range field of the longest longitudinal optical waves, which may lie higher, or in a gap. Without that field a gap among the optical bands can also close, and a mode in it then isn't listed.", "local_modes": [{"r²SCAN_wavenumber_cm⁻¹": 2318, "degeneracy": 1, "lies": "164% above the host's phonon bands", "motion": "It mainly stretches Zr#3–H#1.", "shares_of_its_kinetic_energy": {"H#1": 0.99}, "moves_for_a_longest_of_1": {"H#1": "-0.03 0.01 -1.00"}, "changes_of_bonds_with_those_moves": {"H#1–Al#2": -1.01, "H#1–Zr#3": 1.01, "H#1–O#4": -0.56, "H#1–O#5": -0.55}, "direction_of_H#1's_move": "2° from the c axis", "isotopes_in_r²SCAN": [{"change": "D in place of H at H#1", "wavenumber_cm⁻¹": 1651, "shift_cm⁻¹": -667.5, "ratio_of_H's_to_D's": 1.404}], "by_method_cm⁻¹": {"r²SCAN": 2318, "HSE06": 2317, "PBEsol": 2280, "RPBE": 2306}, "methods'_range_as_%_of_their_mean": 1.7}, {"r²SCAN_wavenumber_cm⁻¹": 1201, "degeneracy": 2, "split_in_this_cell_into_cm⁻¹": [1209, 1194], "lies": "37% above the host's phonon bands", "shares_of_its_kinetic_energy": {"H#1": 0.93}, "isotopes_in_r²SCAN": [{"change": "D in place of H at H#1", "wavenumber_cm⁻¹": 890, "shift_cm⁻¹": -311.1, "ratio_of_H's_to_D's": 1.35}], "by_method_cm⁻¹": {"r²SCAN": 1209, "HSE06": 1194, "PBEsol": 1129, "RPBE": 1158}, "methods'_range_as_%_of_their_mean": 6.8}], "light_atoms_in_r²SCAN": [{"atom": "H#1", "neighbours_Å": {"Al#2": 1.688, "Zr#3": 1.761, "O#4": 2.084, "O#5": 2.102}, "principal_axes": [{"axis": "0.03 -0.01 1.00", "force_constant_eV/Å²": 19.7, "own_wavenumber_cm⁻¹": 2304, "quartiles_cm⁻¹": [2320, 2320, 2320]}, {"axis": "0.85 -0.53 -0.03", "force_constant_eV/Å²": 5.06, "own_wavenumber_cm⁻¹": 1168, "quartiles_cm⁻¹": [1210, 1210, 1210]}, {"axis": "0.53 0.85 -0.01", "force_constant_eV/Å²": 4.96, "own_wavenumber_cm⁻¹": 1157, "quartiles_cm⁻¹": [1190, 1190, 1190]}], "harmonic_zero_point_energy_saved_by_D_meV": 83}], "bonds_by_method_Å": {"H#1–Al#2": {"r²SCAN": 1.688, "HSE06": 1.688, "PBEsol": 1.705, "RPBE": 1.69}}, "host_crystal": {"primitive_cell_Å": ["-4.7596 0.0000 0.0000", "2.3798 -4.1219 0.0000", "-2.3798 1.3740 4.3321"], "supercell_matrices": {"80 sites": [[-2, -2, 0], [-2, 0, 0], [0, 0, -2]]}}, "run_times": ["r²SCAN relaxation, force constants and local modes, in VASP, in the small cell (81 atoms): 3,598 s on 16 vCPUs (AMD EPYC).", "HSE06 relaxation and displacements, in VASP, in the small cell (81 atoms): 2,452 s on 32 vCPUs (Intel Xeon).", "PBEsol relaxation and displacements, in VASP, in the small cell (81 atoms): 681 s on 16 vCPUs (AMD EPYC).", "RPBE relaxation and displacements, in VASP, in the small cell (81 atoms): 450 s on 16 vCPUs (AMD EPYC).", "r²SCAN single point at another spin, in VASP, in the small cell (81 atoms): 169 s on 16 vCPUs (Intel Xeon)."]}